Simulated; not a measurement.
{"formula": "RaMg2Bi2", "space_group": "P-3m1", "property": "band gap", "method": {"name": "HSE06, without phonons or spin–orbit coupling, but for the values that name the coupling", "program": "dft", "known_error": "In our tests on 56 compounds of Tl, Pb or Bi, HSE06 without spin–orbit coupling missed the measured gap by 0.5 eV on average, and was usually too wide."}, "notes": ["The change that spin–orbit coupling makes to the gap is from HSE06 made self-consistent with it.", "The gap with the coupling is the one to compare with measurement.", "In our tests on 16 gaps under 4 eV, HSE06 with the coupling was 0.2 eV narrower than measured on average, and it can be 1 eV narrower in an ionic crystal.", "The remaining notes are on the crystal's structure and ground state.", "Nearly all the compounds of Ra from which the hull is built are copies of like elements' compounds, so a missing competing phase is likelier than usual.", "The ground state's two gaps alone don't show whether spin–orbit coupling has inverted the bands."], "caution": "Some of these results are doubtful; see the notes after them.", "values": {"band_gap_eV": 0.85, "gap_type": "direct", "valence_top_at": "Γ", "conduction_bottom_at": "Γ", "least_direct_gap_eV": 0.85, "band_gap_with_spin_orbit_eV": 0.2, "least_direct_gap_with_spin_orbit_eV": 0.2}, "structure": {"cell": {"a": 4.895, "c": 8.47}, "sites": [["Ra", "1a", 0, 0, 0], ["Mg", "2d", "1/3", "2/3", 0.3802], ["Bi", "2d", "1/3", "2/3", 0.7288]], "relaxed_in": "r²SCAN+rVV10", "starting_structure": "a guess, made by putting other elements into another crystal's structure, with its cell estimated from like compounds, by learned potentials and a fit to DFT's volumes"}, "ground_state": {"method": "r²SCAN+rVV10", "program": "dft", "energy_above_hull_meV_per_atom": 0, "band_gap_eV": 0.83, "band_gap_with_spin_orbit_eV": 0.27, "magnetic_order": "none"}, "notes_on_the_results": {"notes": ["In so narrow a gap the coupling may have inverted the bands, which this calculation doesn't check."]}, "run_times": {"this_property": ["HSE06 single point (5 atoms, 144 k-points): 13 s on 16 vCPUs (Intel Xeon).", "HSE06+SOC single point (5 atoms, 144 k-points): 70 min on 32 vCPUs (Intel Xeon).", "HSE06+SOC single point with band energies, 3 runs (5 atoms, 144 k-points, bands at 4 k-points): 65 min to 2.2 h each on 32 vCPUs, summing to 4.7 h.", "Together these used 189 vCPU-hours."]}}